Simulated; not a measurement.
{"material": "Pnnm RuSb₂(110) on P-3m1 CaI₂(0001)", "family": "junctions of semiconductors and insulators", "design": {"substrate": "CaI2", "film": "RuSb2", "fit": 1}, "method": "One abrupt interface between two stoichiometric slabs in vacuum, at 0 K, with the film strained to the substrate. Indices are on the axes of each space group's standard setting. Each crystal was relaxed beforehand in r²SCAN+rVV10 in VASP. The learned potential PET-MAD ranked its faces and endings, and with D3 chose the arrangement, and but for magnetic metals and some other magnets set the film's thinning and inner displacements and each slab's far face, which DFT holds as they are. r²SCAN+rVV10 in our DFT code (PAW, 480 eV, dipole correction) relaxed up to 6 Å on each side of the interface, and the same atoms of each slab alone, for up to three pairs of endings. The values are those of the pair with the highest work of separation less the cost of its two cuts, which is the potential's less what the bare slabs gain in DFT. Band edges are those of the unstrained bulk crystals in HSE06, plus any spin–orbit shift from r²SCAN in VASP, lined up by the atoms' potentials in each slab's middle, and followed to the interface along any field there.", "check_against_measurements": {"summary": "The valence offsets were compared with published measurements on 103 pairs, whatever face was measured, and the conduction offsets on 40, many of them derived from measured gaps. They were 0.91 and 0.93 eV off (root mean square). Half of the valence offsets were within 0.38 eV, but 19 missed by over 1 eV, and the worst by 3.9 eV. Sorted afterwards, those with a face that is said to be made neutral by a partly filled plane, or with a warning of a field, did no better than predicting no change, and those with a gap of over 6 eV were about 1.2 eV off. The work and the dipole are unchecked. About a fifth of the library was added after this comparison: most of its magnets, ordered alloys and semimetals, every crystal of over 24 atoms, and those with Pr, Nd or a noble gas.", "properties": {"valence offset": {"bar": "missed, with a mean error in a change of 0.92 eV, against a bar of 0.35 and 1.76 for predicting no change", "least_change_taken_as_resolved": "0.95 eV"}, "conduction offset": {"bar": "missed, with a mean error in a change of 0.70 eV, against a bar of 0.35 and 1.42 for predicting no change", "least_change_taken_as_resolved": "0.95 eV"}}}, "warnings": ["Nothing tests how far the two crystals would react in time, or whether this interface could be grown. Other faces, endings or oxygen contents can give very different values."], "caution": "Some of these results are doubtful; see the notes after them.", "substrate": {"formula": "CaI2", "space_group": "P-3m1", "lattice_lengths_A": [4.473, 4.473, 6.988], "face": "(0001)", "cells_in_the_ending": 1, "outer_planes_before_relaxing": "I, Ca at 1.8 Å", "on_the_relaxed_bare_face": "each element's outermost atom lies at a depth of 0.0 Å for I and 1.8 Å for Ca", "hse06_gap_eV": 4.28, "r2scan_rvv10_gap_without_spin_orbit_coupling_eV": 3.91, "spin_orbit_coupling_included": true, "bare_ionisation_energy_eV": 6.77, "bare_electron_affinity_eV": 2.49}, "film": {"formula": "RuSb2", "space_group": "Pnnm", "lattice_lengths_A": [5.96, 6.696, 3.201], "face": "(110)", "cells_in_the_ending": 1, "outer_planes_before_relaxing": "Sb, Sb at 1.3 Å, Ru₂ at 2.0 Å, Sb at 2.8 Å", "on_the_relaxed_bare_face": "each element's outermost atom lies at a depth of 0.0 Å for Sb and 2.1 Å for Ru", "note": "The lattice lengths are the unstrained crystal's, and the bare levels the strained film's.", "hse06_gap_eV": 0.52, "r2scan_rvv10_gap_without_spin_orbit_coupling_eV": 0.17, "spin_orbit_coupling_included": true, "bare_ionisation_energy_eV": 5.08, "bare_electron_affinity_eV": 4.55}, "fit": "5 cells of RuSb₂(110) on 8 of CaI₂(0001), with [1-10] along [11-20], in 138.6 Å² and 222 atoms; the film is strained by −0.2% and −3.2% in the plane and +0.7% along its normal", "values": {"valence_offset_eV": 1.94, "conduction_offset_eV": -1.81, "work_of_separation_J_per_m2": 0.2, "shortest_distance_across_A": 3.77, "interface_dipole_eV": 0.25, "alignment": "straddling (type I), with the lower conduction edge in RuSb₂ and the higher valence edge in RuSb₂"}, "standard_errors": {}, "definitions": {"valence_offset_eV": "The film's valence edge less the substrate's.", "conduction_offset_eV": "The film's conduction edge less the substrate's.", "work_of_separation_J_per_m2": "The energy to part the interface into two relaxed slabs, with the film still strained.", "shortest_distance_across_A": "The shortest distance between an atom of the substrate and one of the film.", "interface_dipole_eV": "How far joining raises the film's levels against the substrate's, from where a common vacuum level puts them."}, "search": ["the learned potential PET-MAD, with D3's dispersion, relaxed 32 placings, and has a work of separation of 0.19 J/m² for this one", "CaI₂ ends, before relaxing and in one cell of its face, in I, Ca at 1.8 Å", "RuSb₂ ends, before relaxing and in one cell of its face, in Sb, Sb at 1.3 Å, Ru₂ at 2.0 Å, Sb at 2.8 Å"], "other_endings": [], "bonding": "shortest distance across 3.77 Å (Sb–I, the film's atom first); contacts within 1.17 times their covalent radii and 0.7 Å of both atoms' shortest: none", "structure": {"cell_A": [[8.945, 0.0, 0.0], [0.0, 15.494, 0.0], [0.0, 0.0, 56.0]], "symbols": "I Ca I I Ca I I Ca I I Ca I I Ca I I Ca I I Ca I I Ca I I Ca I I Ca I I Ca I I Ca I I Ca I I Ca I I Ca I I Ca I I Ca I I Ca I I Ca I I Ca I I Ca I I Ca I I Ca I I Ca I Sb Sb Ru Ru Sb Sb Sb Sb Ru Ru Sb Sb Sb Sb Ru Ru Sb Sb Sb Sb Ru Ru Sb Sb Sb Sb Ru Ru Sb Sb Sb Sb Ru Ru Sb Sb Sb Sb Ru Ru Sb Sb Sb Sb Ru Ru Sb Sb Sb Sb Ru Ru Sb Sb Sb Sb Ru Ru Sb Sb Sb Sb Ru Ru Sb Sb Sb Sb Ru Ru Sb Sb Sb Sb Ru Ru Sb Sb Sb Sb Ru Ru Sb Sb Sb Sb Ru Ru Sb Sb Sb Sb Ru Ru Sb Sb Sb Sb Ru Ru Sb Sb Sb Sb Ru Ru Sb Sb Sb Sb Ru Ru Sb Sb Sb Sb Ru Ru Sb Sb Sb Sb Ru Ru Sb Sb Sb Sb Ru Ru Sb Sb Sb Sb Ru Ru Sb Sb Sb Sb Ru Ru Sb Sb Sb Sb Ru Ru Sb Sb", "substrate_atoms": 72, "positions_from_the_learned_potential_A": [[2.23, 1.29, 6.9], [8.94, 15.49, 8.67], [8.94, 2.58, 10.45], [2.24, 1.29, 13.91], [0.0, 0.0, 15.69], [0.0, 2.58, 17.47], [2.27, 1.28, 20.87], [8.91, 15.49, 22.52], [8.91, 2.53, 24.41], [6.71, 1.29, 6.9], [4.47, 15.49, 8.67], [4.47, 2.58, 10.45], [6.71, 1.29, 13.91], [4.47, 0.0, 15.69], [4.47, 2.58, 17.47], [6.64, 1.29, 20.85], [4.47, 15.45, 22.66], [4.47, 2.56, 24.43], [4.47, 5.16, 6.9], [2.23, 3.87, 8.67], [2.24, 6.46, 10.45], [4.47, 5.16, 13.91], [2.24, 3.87, 15.69], [2.24, 6.46, 17.47], [4.44, 5.15, 20.91], [2.2, 3.84, 22.64], [2.15, 6.44, 24.39], [2.23, 9.04, 6.9], [8.94, 7.74, 8.67], [8.94, 10.33, 10.45], [2.24, 9.04, 13.91], [8.95, 7.75, 15.69], [0.0, 10.33, 17.47], [2.26, 9.03, 20.88], [8.92, 7.75, 22.55], [8.92, 10.28, 24.43], [8.94, 5.16, 6.9], [6.71, 3.87, 8.67], [6.71, 6.46, 10.45], [8.95, 5.16, 13.91], [6.71, 3.87, 15.69], [6.71, 6.46, 17.47], [8.93, 5.12, 20.86], [6.71, 3.86, 22.63], [6.76, 6.47, 24.39], [6.71, 9.04, 6.9], [4.47, 7.74, 8.67], [4.47, 10.33, 10.45], [6.71, 9.04, 13.91], [4.47, 7.75, 15.69], [4.47, 10.33, 17.47], [6.65, 9.02, 20.85], [4.46, 7.73, 22.67], [4.48, 10.32, 24.47], [4.47, 12.91, 6.9], [2.23, 11.62, 8.67], [2.24, 14.2, 10.45], [4.47, 12.91, 13.91], [2.24, 11.62, 15.69], [2.24, 14.2, 17.47], [4.44, 12.88, 20.91], [2.21, 11.58, 22.67], [2.14, 14.21, 24.38], [8.94, 12.91, 6.9], [6.71, 11.62, 8.67], [6.71, 14.2, 10.45], [0.0, 12.91, 13.91], [6.71, 11.62, 15.69], [6.71, 14.2, 17.47], [0.01, 12.85, 20.85], [6.71, 11.58, 22.61], [6.78, 14.15, 24.36], [3.65, 2.51, 49.1], [8.65, 4.06, 48.13], [6.68, 2.51, 47.32], [2.22, 4.06, 47.42], [4.72, 4.06, 46.51], [1.64, 2.51, 45.34], [7.74, 2.51, 44.95], [4.63, 4.07, 43.68], [2.66, 2.51, 42.87], [7.13, 4.06, 42.88], [0.68, 4.05, 42.07], [6.57, 2.52, 40.8], [3.73, 2.5, 40.46], [0.67, 4.07, 39.19], [7.65, 2.51, 38.39], [3.17, 4.06, 38.39], [5.67, 4.05, 37.59], [2.62, 2.52, 36.32], [8.72, 2.5, 35.98], [5.66, 4.07, 34.71], [3.69, 2.51, 33.91], [8.16, 4.06, 33.91], [1.72, 4.05, 33.11], [7.6, 2.51, 31.82], [4.77, 2.5, 31.49], [1.62, 4.11, 30.25], [8.67, 2.51, 29.46], [4.11, 4.02, 29.44], [6.65, 4.04, 28.57], [2.64, 2.51, 27.79], [3.65, 5.61, 49.1], [8.65, 7.16, 48.13], [6.68, 5.61, 47.32], [2.22, 7.16, 47.42], [4.72, 7.16, 46.51], [1.64, 5.61, 45.34], [7.74, 5.61, 44.95], [4.63, 7.17, 43.68], [2.66, 5.61, 42.87], [7.13, 7.16, 42.88], [0.68, 7.15, 42.07], [6.57, 5.62, 40.8], [3.73, 5.6, 40.46], [0.67, 7.17, 39.19], [7.65, 5.61, 38.39], [3.17, 7.16, 38.39], [5.67, 7.15, 37.59], [2.62, 5.62, 36.32], [8.72, 5.6, 35.98], [5.66, 7.17, 34.71], [3.69, 5.61, 33.91], [8.16, 7.16, 33.91], [1.72, 7.15, 33.11], [7.52, 5.61, 31.86], [4.69, 5.6, 31.47], [1.63, 7.1, 30.22], [8.52, 5.6, 29.52], [4.16, 7.13, 29.36], [6.68, 7.18, 28.66], [4.32, 5.46, 27.27], [3.65, 8.71, 49.1], [8.65, 10.26, 48.13], [6.68, 8.71, 47.32], [2.22, 10.26, 47.42], [4.72, 10.26, 46.51], [1.64, 8.71, 45.34], [7.74, 8.71, 44.95], [4.63, 10.26, 43.68], [2.66, 8.71, 42.87], [7.13, 10.26, 42.88], [0.68, 10.25, 42.07], [6.57, 8.72, 40.8], [3.73, 8.7, 40.46], [0.67, 10.26, 39.19], [7.65, 8.71, 38.39], [3.17, 10.26, 38.39], [5.67, 10.25, 37.59], [2.62, 8.72, 36.32], [8.72, 8.7, 35.98], [5.66, 10.26, 34.71], [3.69, 8.71, 33.91], [8.16, 10.26, 33.91], [1.72, 10.25, 33.11], [7.57, 8.71, 31.82], [4.72, 8.71, 31.44], [1.62, 10.25, 30.3], [8.63, 8.72, 29.45], [4.1, 10.26, 29.34], [6.63, 10.26, 28.6], [2.67, 8.62, 27.75], [3.65, 11.81, 49.1], [8.65, 13.36, 48.13], [6.68, 11.81, 47.32], [2.22, 13.36, 47.42], [4.72, 13.36, 46.51], [1.64, 11.81, 45.34], [7.74, 11.81, 44.95], [4.63, 13.36, 43.68], [2.66, 11.81, 42.87], [7.13, 13.36, 42.88], [0.68, 13.35, 42.07], [6.57, 11.82, 40.8], [3.73, 11.79, 40.46], [0.67, 13.36, 39.19], [7.65, 11.81, 38.39], [3.17, 13.36, 38.39], [5.67, 13.35, 37.59], [2.62, 11.82, 36.32], [8.72, 11.79, 35.98], [5.66, 13.36, 34.71], [3.69, 11.81, 33.91], [8.16, 13.36, 33.91], [1.72, 13.35, 33.11], [7.57, 11.81, 31.82], [4.73, 11.8, 31.45], [1.62, 13.42, 30.23], [8.64, 11.8, 29.45], [4.15, 13.37, 29.38], [6.67, 13.34, 28.63], [2.65, 11.9, 27.76], [3.65, 14.91, 49.1], [8.65, 0.97, 48.13], [6.68, 14.91, 47.32], [2.22, 0.96, 47.42], [4.72, 0.96, 46.51], [1.64, 14.91, 45.34], [7.74, 14.91, 44.95], [4.63, 0.97, 43.68], [2.66, 14.9, 42.87], [7.13, 0.96, 42.88], [0.68, 0.96, 42.07], [6.57, 14.92, 40.8], [3.73, 14.89, 40.46], [0.67, 0.97, 39.19], [7.65, 14.9, 38.39], [3.17, 0.96, 38.39], [5.67, 0.96, 37.59], [2.62, 14.92, 36.32], [8.72, 14.89, 35.98], [5.66, 0.97, 34.71], [3.69, 14.9, 33.91], [8.16, 0.96, 33.91], [1.72, 0.96, 33.11], [7.52, 14.91, 31.86], [4.69, 14.91, 31.47], [1.62, 0.91, 30.25], [8.52, 14.92, 29.52], [4.11, 1.0, 29.42], [6.66, 0.99, 28.59], [4.33, 15.0, 27.27]], "relaxed_positions_A": [[2.23, 1.29, 6.9], [8.94, 15.49, 8.67], [8.94, 2.58, 10.45], [2.24, 1.29, 13.91], [0.0, 0.0, 15.69], [0.0, 2.58, 17.47], [2.28, 1.28, 20.87], [8.93, 15.49, 22.55], [8.93, 2.54, 24.41], [6.71, 1.29, 6.9], [4.47, 15.49, 8.67], [4.47, 2.58, 10.45], [6.71, 1.29, 13.91], [4.47, 0.0, 15.69], [4.47, 2.58, 17.47], [6.67, 1.28, 20.86], [4.48, 15.45, 22.69], [4.52, 2.57, 24.43], [4.47, 5.16, 6.9], [2.23, 3.87, 8.67], [2.24, 6.46, 10.45], [4.47, 5.16, 13.91], [2.24, 3.87, 15.69], [2.24, 6.46, 17.47], [4.47, 5.15, 20.9], [2.23, 3.84, 22.66], [2.17, 6.45, 24.37], [2.23, 9.04, 6.9], [8.94, 7.74, 8.67], [8.94, 10.33, 10.45], [2.24, 9.04, 13.91], [8.95, 7.75, 15.69], [0.0, 10.33, 17.47], [2.27, 9.04, 20.86], [8.94, 7.76, 22.56], [8.94, 10.27, 24.45], [8.94, 5.16, 6.9], [6.71, 3.87, 8.67], [6.71, 6.46, 10.45], [8.95, 5.16, 13.91], [6.71, 3.87, 15.69], [6.71, 6.46, 17.47], [8.97, 5.13, 20.85], [6.73, 3.87, 22.63], [6.77, 6.48, 24.35], [6.71, 9.04, 6.9], [4.47, 7.74, 8.67], [4.47, 10.33, 10.45], [6.71, 9.04, 13.91], [4.47, 7.75, 15.69], [4.47, 10.33, 17.47], [6.67, 9.03, 20.84], [4.47, 7.73, 22.66], [4.49, 10.31, 24.47], [4.47, 12.91, 6.9], [2.23, 11.62, 8.67], [2.24, 14.2, 10.45], [4.47, 12.91, 13.91], [2.24, 11.62, 15.69], [2.24, 14.2, 17.47], [4.46, 12.88, 20.91], [2.22, 11.58, 22.68], [2.15, 14.19, 24.38], [8.94, 12.91, 6.9], [6.71, 11.62, 8.67], [6.71, 14.2, 10.45], [0.0, 12.91, 13.91], [6.71, 11.62, 15.69], [6.71, 14.2, 17.47], [0.02, 12.85, 20.85], [6.73, 11.58, 22.64], [6.79, 14.15, 24.35], [3.65, 2.52, 49.12], [8.65, 4.07, 48.16], [6.68, 2.52, 47.35], [2.22, 4.07, 47.45], [4.72, 4.07, 46.53], [1.64, 2.52, 45.37], [7.74, 2.52, 44.98], [4.63, 4.07, 43.7], [2.66, 2.51, 42.9], [7.13, 4.06, 42.9], [0.68, 4.06, 42.1], [6.57, 2.53, 40.83], [3.73, 2.5, 40.49], [0.67, 4.07, 39.22], [7.65, 2.51, 38.42], [3.17, 4.06, 38.42], [5.67, 4.06, 37.62], [2.62, 2.53, 36.35], [8.72, 2.5, 36.01], [5.67, 4.07, 34.74], [3.69, 2.51, 33.93], [8.17, 4.06, 33.94], [1.72, 4.06, 33.13], [7.59, 2.51, 31.85], [4.75, 2.51, 31.52], [1.61, 4.1, 30.26], [8.63, 2.51, 29.47], [4.12, 4.03, 29.48], [6.64, 4.07, 28.65], [2.6, 2.51, 27.83], [3.65, 5.62, 49.12], [8.65, 7.17, 48.16], [6.68, 5.62, 47.35], [2.22, 7.17, 47.45], [4.72, 7.17, 46.53], [1.64, 5.62, 45.37], [7.74, 5.62, 44.98], [4.63, 7.17, 43.7], [2.66, 5.61, 42.9], [7.13, 7.16, 42.9], [0.68, 7.16, 42.1], [6.57, 5.63, 40.83], [3.73, 5.6, 40.49], [0.67, 7.17, 39.22], [7.65, 5.61, 38.42], [3.17, 7.16, 38.42], [5.67, 7.16, 37.62], [2.62, 5.63, 36.35], [8.72, 5.6, 36.01], [5.67, 7.17, 34.74], [3.69, 5.61, 33.93], [8.17, 7.16, 33.94], [1.72, 7.16, 33.13], [7.51, 5.61, 31.91], [4.68, 5.61, 31.49], [1.63, 7.1, 30.26], [8.53, 5.61, 29.6], [4.15, 7.16, 29.41], [6.66, 7.17, 28.63], [4.38, 5.5, 27.29], [3.65, 8.72, 49.12], [8.65, 10.27, 48.16], [6.68, 8.71, 47.35], [2.22, 10.26, 47.45], [4.72, 10.27, 46.53], [1.64, 8.72, 45.37], [7.74, 8.71, 44.98], [4.63, 10.27, 43.7], [2.66, 8.71, 42.9], [7.13, 10.26, 42.9], [0.68, 10.26, 42.1], [6.57, 8.73, 40.83], [3.73, 8.7, 40.49], [0.67, 10.27, 39.22], [7.65, 8.71, 38.42], [3.17, 10.26, 38.42], [5.67, 10.26, 37.62], [2.62, 8.73, 36.35], [8.72, 8.7, 36.01], [5.67, 10.27, 34.74], [3.69, 8.71, 33.93], [8.17, 10.26, 33.94], [1.72, 10.26, 33.13], [7.58, 8.71, 31.85], [4.72, 8.71, 31.47], [1.6, 10.26, 30.31], [8.63, 8.7, 29.47], [4.08, 10.26, 29.39], [6.63, 10.26, 28.67], [2.6, 8.59, 27.81], [3.65, 11.82, 49.12], [8.65, 13.37, 48.16], [6.68, 11.81, 47.35], [2.22, 13.36, 47.45], [4.72, 13.36, 46.53], [1.64, 11.82, 45.37], [7.74, 11.81, 44.98], [4.63, 13.37, 43.7], [2.66, 11.81, 42.9], [7.13, 13.36, 42.9], [0.68, 13.36, 42.1], [6.57, 11.83, 40.83], [3.73, 11.8, 40.49], [0.67, 13.37, 39.22], [7.65, 11.81, 38.42], [3.17, 13.36, 38.42], [5.67, 13.36, 37.62], [2.62, 11.83, 36.35], [8.72, 11.8, 36.01], [5.67, 13.37, 34.74], [3.69, 11.81, 33.93], [8.17, 13.36, 33.94], [1.72, 13.36, 33.13], [7.57, 11.81, 31.85], [4.72, 11.81, 31.47], [1.63, 13.42, 30.26], [8.63, 11.82, 29.47], [4.15, 13.36, 29.41], [6.66, 13.36, 28.63], [2.6, 11.93, 27.81], [3.65, 14.91, 49.12], [8.65, 0.97, 48.16], [6.68, 14.91, 47.35], [2.22, 0.97, 47.45], [4.72, 0.97, 46.53], [1.64, 14.91, 45.37], [7.74, 14.91, 44.98], [4.63, 0.97, 43.7], [2.66, 14.91, 42.9], [7.13, 0.97, 42.9], [0.68, 0.96, 42.1], [6.57, 14.92, 40.83], [3.73, 14.9, 40.49], [0.67, 0.97, 39.22], [7.65, 14.91, 38.42], [3.17, 0.97, 38.42], [5.67, 0.96, 37.62], [2.62, 14.92, 36.35], [8.72, 14.9, 36.01], [5.67, 0.97, 34.74], [3.69, 14.91, 33.93], [8.17, 0.97, 33.94], [1.72, 0.96, 33.13], [7.51, 14.91, 31.91], [4.68, 14.91, 31.49], [1.62, 0.93, 30.26], [8.53, 14.91, 29.6], [4.12, 0.99, 29.47], [6.64, 0.96, 28.65], [4.38, 15.02, 27.3]], "largest_force_eV_per_A": 0.014}, "notes_on_the_results": {"warnings": ["Alone, the slab of RuSb₂ has states deep in its gap, as a face that isn't fully reconstructed does. Its bare levels, the dipole and the work may therefore be far from a real surface's, and so may the line-up where the crystals hardly bond.", "The joined cell has next to no gap in r²SCAN, so the offsets depend on how the states there are filled."]}, "run_times": ["structure search with the learned potential PET-MAD and D3 (222 atoms): 216 s on 16 vCPUs (Intel Xeon).", "r²SCAN+rVV10 potentials and edges of a bulk crystal in our DFT code, 2 runs (3 to 6 atoms): 3 to 5 s each on 16 vCPUs (AMD EPYC).", "HSE06 band edges of a bulk crystal in our DFT code, 2 runs (3 to 6 atoms): 5 to 38 s each on 16 vCPUs (AMD EPYC, Intel Xeon).", "r²SCAN+rVV10 relaxation of a slab in our DFT code, 3 runs (72 to 222 atoms): 37 to 1,756 s each on 16 vCPUs (AMD EPYC, Intel Xeon).", "r²SCAN+rVV10 single point of a slab in our DFT code (222 atoms): 668 s on 60 vCPUs (Intel Xeon).", "r²SCAN+rVV10 single point of a slab in our DFT code, 2 runs (72 to 150 atoms): 45 to 275 s each on 16 vCPUs (AMD EPYC)."]}